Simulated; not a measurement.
{"property": "nucleation of a metal on a surface: a small cluster, flat against heaped", "metal": "Ta", "atoms": 5, "substrate": "Mo(110)", "series": ["Ta clusters on Mo(110), by the number of atoms", "Clusters of 5 atoms on Mo(110), by the metal", "Clusters of 5 Ta atoms, by the substrate"], "slab": "The slab was cut from the bulk crystal, and its lowest 48 atoms are held. Its cell has 96 atoms.", "method": "Plane-wave PAW DFT, with a dipole correction, a 3×3 k-mesh and 0.15 eV of Gaussian smearing, from which the energies are extrapolated to none. r²SCAN+rVV10 (cutoff 450 eV) chose the structures. RPBE (420 eV) and PBEsol (420 eV) relaxed those again wherever they give a value, with no wider search. Each of these has its own lattice constant. In the DFT code each final energy had a search for lower electronic states with collinear spins, which doesn't try every magnetic order. There is no spin–orbit, zero-point or thermal term, and no vibrations were calculated. The free atom is in each method's lowest state, which needn't be the real atom's.", "search": "The learned potentials PET-MAD-S v1.6.0 and PET-OMat-S v1.0.0 (with D3) relaxed 200 random, grown and altered starts, and any that split or came within 4.3 Å of its periodic image was dropped. r²SCAN+rVV10 at 450 eV on a 2×2 k-mesh shifted off Γ began to relax 13 of their low structures, and went on with 4, of which 2 had the full settings. A potential also chose some of the relaxations' steps, but every structure here ends on DFT's own forces (at most 0.06 eV/Å, or 0.08 in the other relaxed methods).", "definitions": "A cluster is heaped if an atom sits on top of others, or stands over 1.2 Å above one and clearly further from the slab, so an upright one counts. Any other is called flat, and can be tilted, puckered or even three-dimensional. Either may be a saddle. One under which a bond of the slab has parted counts apart, as reacted. Reactions, alloying and defects weren't searched for. But for their difference, the energies are of the lower of flat and heaped, and a positive binding is a gain.", "known_errors": "This method missed our own marks against measurements. In r²SCAN+rVV10, dimers' binding on metals had a median error of 47% (0.09 eV; always guessing the measured median gives 34%), too strong in 6 of 14, with the right sign in 10 of 11 changes over 0.1 eV. Lone atoms' binding, nearly all on metals, had a median error of 26% (0.53 eV; always guessing the measured median gives 15%), too strong in 21 of 26, with the right sign in 48 of 62 changes over 0.1 eV. Whether the flat cluster of six is the lower gave the observed wetting in 50 of 59 pairs, and wrongly said 'wets' in 9 and 'does not wet' in 0, while guessing that metals alone are wetted gets 50. No nitride, silica or passivated face was among these. A search of twice the effort from another seed, on 25 random pairs of this sort, ended over 0.1 eV lower for 8 of 129 structures and as much higher for 1 (by at most 1.2 eV, or 11% of that one's binding against free atoms). It found 6 forms that the first hadn't, and missed 3. With a denser mesh (and a metal one layer thicker) or a wider sheet, the binding per atom of 12 clusters of four against free atoms moved by at most 0.09 eV (2%). Heaped less flat moved by at most 0.11 eV (10% of its mean size), but for one case whose new search missed the lowest heap, by 2.0 eV.", "energies_eV": {"heaped less flat, for the whole cluster (positive if flat is lower)": {"r²SCAN+rVV10": 1.44, "RPBE": 1.36, "PBEsol": 1.5}, "binding per atom, against lone adatoms": {"r²SCAN+rVV10": 0.64, "RPBE": 0.57, "PBEsol": 0.67}, "binding of the last atom, against a lone adatom": {"r²SCAN+rVV10": 0.61, "RPBE": 0.49, "PBEsol": 0.62}, "energy per atom over the bulk metal": {"r²SCAN+rVV10": 0.59, "RPBE": 0.5, "PBEsol": 0.55}, "binding per atom, against free atoms": {"r²SCAN+rVV10": 7.72, "RPBE": 6.98, "PBEsol": 8.38}, "binding against two clusters, of 3 and 2 atoms": {"r²SCAN+rVV10": 1.13, "RPBE": 0.97, "PBEsol": 1.16}}, "agreement_on_the_sign": {"heaped less flat, for the whole cluster (positive if flat is lower)": "all 3 methods agree", "binding per atom, against lone adatoms": "all 3 methods agree"}, "structures_in_r²SCAN+rVV10": {"surface_cell_ang": [[10.89, -7.7], [7.26, 10.27]], "flat": {"shape": "planar", "raised_atoms": 0, "distances_between_neighbours_ang": [2.74, 2.76, 2.77, 2.8, 2.84, 2.99, 3.03], "each_atom's_nearest_in_the_slab_ang": ["Mo 2.55, Mo 2.61", "Mo 2.56, Mo 2.65", "Mo 2.52, Mo 2.55", "Mo 2.61, Mo 2.66", "Mo 2.53, Mo 2.60, Mo 2.84"], "heights_over_the_clean_slab's_highest_atom_but_H_ang": [2.07, 2.11, 2.07, 2.18, 2.01], "largest_move_of_a_slab_atom_but_H_ang": 0.1, "bader_charge_e": 0.75, "atoms'_Hirshfeld_moments_muB": [0.0, 0.0, 0.0, 0.0, 0.0], "moment_of_the_cell_muB": 0.0, "work_function_eV": 3.95, "binding_within_the_cluster_lifted_off_and_frozen_eV": 15.3, "binding_of_that_frozen_cluster_to_the_slab_eV": 23.3, "distance_to_its_periodic_image_ang": 8.3, "atoms_from_its_middle_ang": ["Ta -1.22 1.54 -0.02", "Ta 1.62 1.47 0.02", "Ta 2.64 -1.08 -0.02", "Ta -0.12 -1.01 0.09", "Ta -2.92 -0.92 -0.08"], "nearest_slab_atoms_ang": ["Mo 3.50 0.22 -1.99", "Mo -1.96 0.26 -2.10", "Mo 1.68 -2.36 -2.00", "Mo 0.75 0.22 -2.04", "Mo -3.78 -2.35 -2.06", "Mo -0.16 2.83 -2.02", "Mo 2.58 2.79 -2.07", "Mo -1.08 -2.36 -2.00", "Mo -4.69 0.21 -1.98", "Mo -2.92 2.85 -2.03", "Mo 4.45 -2.39 -2.04"]}, "heaped": {"shape": "three-dimensional", "raised_atoms": 1, "distances_between_neighbours_ang": [2.48, 2.48, 2.62, 2.62, 3.07, 3.07, 3.07, 3.07], "each_atom's_nearest_in_the_slab_ang": ["Mo 2.59, Mo 2.59", "Mo 2.44, Mo 2.77", "Mo 3.24", "Mo 2.44, Mo 2.77", "Mo 2.59, Mo 2.59"], "heights_over_the_clean_slab's_highest_atom_but_H_ang": [2.15, 2.05, 3.44, 2.05, 2.15], "largest_move_of_a_slab_atom_but_H_ang": 0.19, "bader_charge_e": 0.87, "atoms'_Hirshfeld_moments_muB": [0.0, 0.0, 0.0, 0.0, 0.0], "moment_of_the_cell_muB": 0.0, "work_function_eV": 3.97, "binding_within_the_cluster_lifted_off_and_frozen_eV": 17.2, "binding_of_that_frozen_cluster_to_the_slab_eV": 19.96, "distance_to_its_periodic_image_ang": 8.5, "atoms_from_its_middle_ang": ["Ta -1.87 1.32 -0.22", "Ta 1.19 1.68 -0.32", "Ta 0.00 0.00 1.07", "Ta -1.19 -1.68 -0.32", "Ta 1.87 -1.32 -0.22"], "nearest_slab_atoms_ang": ["Mo -1.86 -2.63 -2.46", "Mo 1.86 2.64 -2.46", "Mo -2.74 -0.02 -2.25", "Mo 0.90 -2.59 -2.25", "Mo -0.90 2.59 -2.25", "Mo 2.74 0.02 -2.25", "Mo 0.00 0.00 -2.17", "Mo 3.63 -2.57 -2.28", "Mo -3.63 2.57 -2.28"]}}, "lone_adatom": {"binding_against_the_free_atom_eV": {"r²SCAN+rVV10": 7.08, "RPBE": 6.41, "PBEsol": 7.71}, "in_r²SCAN+rVV10": {"each_atom's_nearest_in_the_slab_ang": ["Mo 2.48, Mo 2.48, Mo 2.81, Mo 2.81"], "heights_over_the_clean_slab's_highest_atom_but_H_ang": [1.88], "largest_move_of_a_slab_atom_but_H_ang": 0.12, "bader_charge_e": 0.25, "atoms'_Hirshfeld_moments_muB": [0.0], "moment_of_the_cell_muB": 0.0, "work_function_eV": 4.4}}, "free_atom's_unpaired_electrons": {"r²SCAN+rVV10": 3.0, "RPBE": 3.0, "PBEsol": 3.0}, "bulk_metal_cohesive_energy_eV": {"r²SCAN+rVV10": 8.31, "RPBE": 7.48, "PBEsol": 8.93}, "clean_slab_in_r²SCAN+rVV10": {"work_function_eV": 4.75}, "other_runs": "Those of the lone adatom, the clean slab and the other references are in this pair's record of two atoms, and each smaller cluster's in its own.", "run_times": ["search for a cluster's structures on the learned potential PET-MAD-S v1.6.0 (101 atoms): 380 s on 8 vCPUs (AMD EPYC).", "search for a cluster's structures on the learned potential PET-OMat-S v1.0.0 (101 atoms): 335 s on 8 vCPUs (AMD EPYC).", "r²SCAN+rVV10 points of a first look at a cluster (first steps chosen on PET-MAD-S v1.6.0, corrected to them), in the DFT code, 8 runs (101 atoms): 207 to 649 s each on 8 vCPUs (AMD EPYC, AMD EPYC 9755, Intel Xeon).", "r²SCAN+rVV10 points of a first look at a cluster (first steps chosen on PET-OMat-S v1.0.0, corrected to them), in the DFT code, 5 runs (101 atoms): 363 to 669 s each on 8 vCPUs (AMD EPYC 9755, Intel Xeon).", "r²SCAN+rVV10 points that relax a cluster (first steps chosen on PET-MAD-S v1.6.0, corrected to them), in the DFT code, 3 runs (101 atoms): 249 to 441 s each on 8 vCPUs (AMD EPYC 9755, Intel Xeon).", "r²SCAN+rVV10 points that relax a cluster, with the search for lower states (first steps chosen on PET-OMat-S v1.0.0, corrected to them), in the DFT code (101 atoms): 1,815 s on 32 vCPUs (Intel Xeon).", "r²SCAN+rVV10 points that relax a cluster, with the search for lower states (first steps chosen on PET-MAD-S v1.6.0, corrected to them), in the DFT code (101 atoms): 1,563 s on 32 vCPUs (AMD EPYC 9755).", "RPBE points that relax a cluster, with the search for lower states (first steps chosen on PET-OMat-S v1.0.0, corrected to them), in the DFT code (101 atoms): 719 s on 32 vCPUs (AMD EPYC 9755).", "PBEsol points that relax a cluster, with the search for lower states (first steps chosen on PET-OMat-S v1.0.0, corrected to them), in the DFT code (101 atoms): 327 s on 32 vCPUs (AMD EPYC).", "r²SCAN+rVV10 single points of a cluster lifted off its slab, with the search for lower states, in the DFT code, 2 runs (5 atoms): 1,166 to 1,732 s each on 8 vCPUs (AMD EPYC 9755).", "RPBE points that relax a cluster, with the search for lower states (first steps chosen on PET-MAD-S v1.6.0, corrected to them), in the DFT code (101 atoms): 459 s on 32 vCPUs (Intel Xeon).", "PBEsol points that relax a cluster, with the search for lower states (first steps chosen on PET-MAD-S v1.6.0, corrected to them), in the DFT code (101 atoms): 302 s on 32 vCPUs (AMD EPYC)."]}